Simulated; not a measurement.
{"material": "P2/c ScTaO₄(110) on P4₂/mnm GeO₂(100)", "family": "junctions of semiconductors and insulators", "design": {"substrate": "GeO2", "film": "ScTaO4", "fit": 1}, "method": "One abrupt interface between two stoichiometric slabs in vacuum, at 0 K, with the film strained to the substrate. Indices are on the axes of each space group's standard setting. Each crystal was relaxed beforehand in r²SCAN+rVV10 in VASP. The learned potential PET-MAD ranked its faces and endings, and with D3 chose the arrangement, and but for magnetic metals and some other magnets set the film's thinning and inner displacements and each slab's far face, which DFT holds as they are. r²SCAN+rVV10 in our DFT code (PAW, 480 eV, dipole correction) relaxed up to 6 Å on each side of the interface, and the same atoms of each slab alone, for up to three pairs of endings. The values are those of the pair with the highest work of separation less the cost of its two cuts, which is the potential's less what the bare slabs gain in DFT. Band edges are those of the unstrained bulk crystals in HSE06, plus any spin–orbit shift from r²SCAN in VASP, lined up by the atoms' potentials in each slab's middle, and followed to the interface along any field there.", "check_against_measurements": {"summary": "The valence offsets were compared with published measurements on 103 pairs, whatever face was measured, and the conduction offsets on 40, many of them derived from measured gaps. They were 0.91 and 0.93 eV off (root mean square). Half of the valence offsets were within 0.38 eV, but 19 missed by over 1 eV, and the worst by 3.9 eV. Sorted afterwards, those with a face that is said to be made neutral by a partly filled plane, or with a warning of a field, did no better than predicting no change, and those with a gap of over 6 eV were about 1.2 eV off. The work and the dipole are unchecked. About a fifth of the library was added after this comparison: most of its magnets, ordered alloys and semimetals, every crystal of over 24 atoms, and those with Pr, Nd or a noble gas.", "properties": {"valence offset": {"bar": "missed, with a mean error in a change of 0.92 eV, against a bar of 0.35 and 1.76 for predicting no change", "least_change_taken_as_resolved": "0.95 eV"}, "conduction offset": {"bar": "missed, with a mean error in a change of 0.70 eV, against a bar of 0.35 and 1.42 for predicting no change", "least_change_taken_as_resolved": "0.95 eV"}}}, "warnings": ["Nothing tests how far the two crystals would react in time, or whether this interface could be grown. Other faces, endings or oxygen contents can give very different values."], "caution": "Some of these results are doubtful; see the notes after them.", "substrate": {"formula": "GeO2", "space_group": "P4_2/mnm", "lattice_lengths_A": [4.4, 4.4, 2.875], "face": "(100)", "cells_in_the_ending": 1, "outer_planes_before_relaxing": "O, Ge at 0.9 Å, O at 1.7 Å, O at 2.2 Å", "on_the_relaxed_bare_face": "each element's outermost atom lies at a depth of 0.0 Å for O and 1.0 Å for Ge", "hse06_gap_eV": 3.75, "r2scan_rvv10_gap_without_spin_orbit_coupling_eV": 2.51, "spin_orbit_coupling_included": true, "bare_ionisation_energy_eV": 9.57, "bare_electron_affinity_eV": 5.82}, "film": {"formula": "ScTaO4", "space_group": "P2/c", "lattice_lengths_A": [4.803, 5.675, 5.108], "face": "(110)", "cells_in_the_ending": 1, "outer_planes_before_relaxing": "ScTaO₂, O₂ at 0.8 Å, O₂ at 2.0 Å, ScTaO₂ at 2.7 Å", "on_the_relaxed_bare_face": "each element's outermost atom lies at a depth of 0.0 Å for O, 0.6 Å for Sc and 0.8 Å for Ta", "note": "The lattice lengths are the unstrained crystal's, and the bare levels the strained film's.", "hse06_gap_eV": 5.79, "r2scan_rvv10_gap_without_spin_orbit_coupling_eV": 4.66, "spin_orbit_coupling_included": true, "bare_ionisation_energy_eV": 8.17, "bare_electron_affinity_eV": 2.38}, "fit": "1 cell of ScTaO₄(110) on 3 of GeO₂(100), with [001] along [01-1], in 37.9 Å² and 132 atoms; the film is strained by +4.0% and −4.0% in the plane and +0.5% along its normal", "values": {"valence_offset_eV": -0.42, "conduction_offset_eV": 1.62, "work_of_separation_J_per_m2": 1.2, "shortest_distance_across_A": 1.89, "interface_dipole_eV": -1.83, "alignment": "straddling (type I), with the lower conduction edge in GeO₂ and the higher valence edge in GeO₂"}, "standard_errors": {}, "definitions": {"valence_offset_eV": "The film's valence edge less the substrate's.", "conduction_offset_eV": "The film's conduction edge less the substrate's.", "work_of_separation_J_per_m2": "The energy to part the interface into two relaxed slabs, with the film still strained.", "shortest_distance_across_A": "The shortest distance between an atom of the substrate and one of the film.", "interface_dipole_eV": "How far joining raises the film's levels against the substrate's, from where a common vacuum level puts them."}, "search": ["the learned potential PET-MAD, with D3's dispersion, relaxed 32 placings, and has a work of separation of 1.12 J/m² for this one", "GeO₂ ends, before relaxing and in one cell of its face, in O, Ge at 0.9 Å, O at 1.7 Å, O at 2.2 Å", "ScTaO₄ ends, before relaxing and in one cell of its face, in ScTaO₂, O₂ at 0.8 Å, O₂ at 2.0 Å, ScTaO₂ at 2.7 Å"], "other_endings": [], "bonding": "shortest distance across 1.89 Å (O–Ge, the film's atom first); contacts within 1.17 times their covalent radii and 0.7 Å of both atoms' shortest: O–Ge 5.3 per nm² at 1.89–1.96 Å, Sc–O 2.6 per nm² at 2.00 Å, Ta–O 2.6 per nm² at 2.23 Å", "structure": {"cell_A": [[2.875, 4.4, 0.0], [-5.751, 4.4, 0.0], [0.0, 0.0, 50.4]], "symbols": "O Ge O O Ge O O Ge O O Ge O O Ge O O Ge O O Ge O O Ge O O Ge O O Ge O O Ge O O Ge O O Ge O O Ge O O Ge O O Ge O O Ge O O Ge O O Ge O O Ge O O Ge O O Ge O O Ge O O Ge O O O Sc Ta O O O O Ta Sc O O O O Sc Ta O O O O Ta Sc O O O O Sc Ta O O O O Ta Sc O O O O Sc Ta O O O O Sc Ta O O O O Sc Ta O O O O Ta Sc O O", "substrate_atoms": 72, "positions_from_the_learned_potential_A": [[-2.88, 6.0, 6.94], [-1.44, 6.52, 7.92], [-2.88, 7.6, 8.69], [-1.44, 5.32, 9.3], [-2.88, 4.4, 10.11], [-4.31, 3.54, 10.96], [-2.88, 5.74, 11.47], [-1.44, 6.6, 12.32], [-2.88, 7.46, 13.17], [-1.44, 5.26, 13.66], [-2.88, 4.4, 14.52], [-4.31, 3.54, 15.37], [-2.88, 5.74, 15.86], [-1.44, 6.6, 16.72], [-2.88, 7.46, 17.57], [-1.44, 5.26, 18.06], [-2.88, 4.4, 18.92], [-4.31, 3.54, 19.77], [-2.88, 5.72, 20.26], [-1.42, 6.56, 21.11], [-2.88, 7.48, 21.84], [-1.46, 5.34, 22.55], [-2.94, 4.37, 23.41], [-4.44, 3.63, 24.15], [-0.0, 1.6, 6.94], [-4.31, 6.52, 7.92], [0.0, 3.2, 8.69], [-4.31, 5.32, 9.3], [0.0, 0.0, 10.11], [1.44, 3.54, 10.96], [-0.0, 1.34, 11.47], [1.44, 2.2, 12.32], [-0.0, 3.06, 13.17], [-4.31, 5.26, 13.66], [0.0, 0.0, 14.52], [1.44, 3.54, 15.37], [0.0, 1.34, 15.86], [1.44, 2.2, 16.72], [-0.0, 3.06, 17.57], [-4.31, 5.26, 18.06], [0.0, 0.0, 18.92], [1.43, 3.54, 19.76], [-0.02, 1.35, 20.29], [1.42, 2.2, 21.09], [0.01, 3.14, 21.99], [-4.33, 5.38, 22.51], [-2.86, 8.7, 23.14], [1.53, 3.58, 24.15], [-0.0, 6.0, 6.94], [-1.44, 2.12, 7.92], [-2.88, 3.2, 8.69], [1.44, 5.32, 9.3], [0.0, 4.4, 10.11], [-1.44, 3.54, 10.96], [-0.0, 5.74, 11.47], [-1.44, 2.2, 12.32], [-2.88, 3.06, 13.17], [1.44, 5.26, 13.66], [0.0, 4.4, 14.52], [-1.44, 3.54, 15.37], [-0.0, 5.74, 15.86], [-1.44, 2.2, 16.72], [-2.88, 3.06, 17.57], [1.44, 5.26, 18.06], [0.0, 4.4, 18.92], [-1.43, 3.56, 19.78], [0.03, 5.74, 20.3], [-1.43, 2.26, 21.16], [-2.88, 3.09, 22.0], [1.48, 5.36, 22.55], [0.02, 4.45, 23.39], [-1.45, 3.74, 24.35], [-2.5, 3.51, 43.41], [0.23, 0.69, 43.46], [-1.08, 2.14, 42.8], [-4.14, 4.07, 42.67], [-1.92, 6.82, 42.26], [0.36, 3.32, 42.2], [-3.85, 5.01, 41.07], [0.93, 5.86, 41.08], [0.68, 3.97, 40.51], [-2.19, 6.1, 40.4], [-3.26, 7.95, 40.2], [-1.31, 4.22, 40.14], [0.15, 2.29, 39.46], [-3.68, 2.9, 39.35], [-4.82, 4.75, 39.15], [-1.84, 2.56, 39.09], [0.86, 5.07, 38.6], [-3.06, 5.71, 38.48], [-1.51, 3.3, 37.4], [-2.54, 8.38, 37.3], [-2.69, 6.47, 36.81], [0.26, 4.26, 36.76], [-0.85, 6.08, 36.57], [1.05, 2.33, 36.48], [-3.23, 4.83, 35.74], [-1.32, 1.07, 35.65], [-2.43, 2.89, 35.47], [-5.24, 5.08, 35.42], [-2.52, 7.57, 34.92], [-0.66, 3.85, 34.83], [0.84, 1.4, 33.71], [-0.18, 6.48, 33.62], [-0.33, 4.57, 33.12], [-3.14, 6.76, 33.08], [1.5, 4.19, 32.89], [-2.34, 4.83, 32.8], [-0.87, 2.93, 32.06], [-1.84, 7.97, 31.97], [-0.08, 1.0, 31.78], [-2.88, 3.18, 31.74], [-0.16, 5.68, 31.24], [-4.05, 6.36, 31.15], [-2.53, 3.91, 30.04], [2.2, 4.63, 29.96], [-0.75, 4.88, 29.37], [-3.71, 7.15, 29.48], [-1.88, 6.71, 29.28], [0.02, 2.94, 29.17], [-4.19, 5.51, 28.32], [0.49, 6.07, 28.15], [-3.47, 3.52, 28.15], [-0.48, 1.4, 27.97], [2.11, 3.92, 27.59], [-1.65, 4.29, 27.46], [0.06, 2.07, 26.35], [-1.66, 7.03, 26.6], [-1.35, 5.33, 25.9], [-3.82, 7.16, 25.92], [0.2, 5.54, 24.92], [-3.0, 5.55, 24.97]], "relaxed_positions_A": [[-2.88, 6.0, 6.94], [-1.44, 6.52, 7.92], [-2.88, 7.6, 8.69], [-1.44, 5.32, 9.3], [-2.88, 4.4, 10.11], [-4.31, 3.54, 10.96], [-2.88, 5.74, 11.47], [-1.44, 6.6, 12.32], [-2.88, 7.46, 13.17], [-1.44, 5.26, 13.66], [-2.88, 4.4, 14.52], [-4.31, 3.54, 15.37], [-2.88, 5.74, 15.86], [-1.44, 6.6, 16.72], [-2.88, 7.46, 17.57], [-1.44, 5.26, 18.06], [-2.88, 4.4, 18.92], [-4.31, 3.53, 19.76], [-2.88, 5.72, 20.26], [-1.42, 6.56, 21.11], [-2.88, 7.49, 21.83], [-1.46, 5.34, 22.54], [-2.94, 4.37, 23.4], [-4.44, 3.59, 24.12], [-0.0, 1.6, 6.94], [-4.31, 6.52, 7.92], [0.0, 3.2, 8.69], [-4.31, 5.32, 9.3], [0.0, 0.0, 10.11], [1.44, 3.54, 10.96], [-0.0, 1.34, 11.47], [1.44, 2.2, 12.32], [0.0, 3.06, 13.17], [-4.31, 5.26, 13.66], [0.0, 0.0, 14.52], [1.44, 3.54, 15.37], [0.0, 1.34, 15.86], [1.44, 2.2, 16.72], [0.0, 3.06, 17.57], [-4.31, 5.26, 18.06], [0.0, 0.0, 18.92], [1.43, 3.54, 19.75], [-0.02, 1.34, 20.28], [1.42, 2.2, 21.09], [0.0, 3.14, 21.97], [-4.32, 5.37, 22.5], [-2.86, 8.69, 23.14], [1.52, 3.55, 24.12], [-0.0, 6.0, 6.94], [-1.44, 2.12, 7.92], [-2.88, 3.2, 8.69], [1.44, 5.32, 9.3], [0.0, 4.4, 10.11], [-1.44, 3.54, 10.96], [-0.0, 5.74, 11.47], [-1.44, 2.2, 12.32], [-2.88, 3.06, 13.17], [1.44, 5.26, 13.66], [0.0, 4.4, 14.52], [-1.44, 3.54, 15.37], [0.0, 5.74, 15.86], [-1.44, 2.2, 16.72], [-2.88, 3.06, 17.57], [1.44, 5.26, 18.06], [0.0, 4.4, 18.92], [-1.43, 3.55, 19.77], [0.02, 5.74, 20.29], [-1.43, 2.26, 21.15], [-2.88, 3.09, 21.99], [1.48, 5.35, 22.54], [0.02, 4.45, 23.39], [-1.45, 3.74, 24.34], [-2.51, 3.53, 43.39], [0.22, 0.71, 43.44], [-1.09, 2.16, 42.78], [-4.15, 4.09, 42.65], [-1.93, 6.84, 42.24], [0.35, 3.34, 42.19], [-3.86, 5.03, 41.05], [0.92, 5.88, 41.06], [0.67, 3.99, 40.49], [-2.2, 6.12, 40.39], [-3.27, 7.97, 40.18], [-1.32, 4.24, 40.12], [0.14, 2.31, 39.44], [-3.69, 2.92, 39.34], [-4.83, 4.77, 39.14], [-1.85, 2.58, 39.07], [0.85, 5.09, 38.59], [-3.07, 5.73, 38.47], [-1.52, 3.32, 37.38], [-2.54, 8.4, 37.29], [-2.7, 6.49, 36.79], [0.25, 4.28, 36.74], [-0.86, 6.1, 36.56], [1.04, 2.35, 36.47], [-3.24, 4.85, 35.73], [-1.33, 1.09, 35.64], [-2.44, 2.91, 35.45], [-5.25, 5.1, 35.4], [-2.53, 7.59, 34.9], [-0.67, 3.87, 34.81], [0.83, 1.42, 33.7], [-0.19, 6.5, 33.61], [-0.34, 4.59, 33.11], [-3.15, 6.78, 33.06], [1.49, 4.21, 32.87], [-2.35, 4.85, 32.78], [-0.88, 2.95, 32.05], [-1.85, 7.99, 31.95], [-0.09, 1.02, 31.77], [-2.89, 3.2, 31.72], [-0.17, 5.7, 31.22], [-4.06, 6.38, 31.13], [-2.55, 3.93, 30.02], [2.19, 4.64, 29.94], [-0.77, 4.89, 29.37], [-3.73, 7.15, 29.46], [-1.89, 6.72, 29.27], [0.01, 2.95, 29.16], [-4.2, 5.53, 28.29], [0.47, 6.08, 28.14], [-3.49, 3.53, 28.13], [-0.51, 1.41, 27.96], [2.1, 3.92, 27.57], [-1.66, 4.32, 27.45], [0.03, 2.09, 26.34], [-1.67, 7.04, 26.58], [-1.36, 5.34, 25.89], [-3.85, 7.15, 25.92], [0.23, 5.51, 24.94], [-3.02, 5.54, 24.98]], "largest_force_eV_per_A": 0.061}, "notes_on_the_results": {"warnings": ["The crystals have begun to react or mix, and the values include that. These atoms have lost at least half of their shortest bonds to their own crystal, and are bonded to the other: 1 O of ScTaO₄ (from Sc to Ge)."]}, "run_times": ["structure search with the learned potential PET-MAD and D3 (132 atoms): 441 s on 16 vCPUs (AMD EPYC).", "r²SCAN+rVV10 potentials and edges of a bulk crystal in our DFT code, 2 runs (6 to 12 atoms): 4 to 5 s each on 16 vCPUs (AMD EPYC).", "HSE06 band edges of a bulk crystal in our DFT code, 2 runs (6 to 12 atoms): 5 to 11 s each on 16 vCPUs (AMD EPYC).", "r²SCAN+rVV10 relaxation of a slab in our DFT code, 3 runs (60 to 132 atoms): 77 to 304 s each on 16 vCPUs (Intel Xeon).", "r²SCAN+rVV10 single point of a slab in our DFT code, 3 runs (60 to 132 atoms): 27 to 207 s each on 16 vCPUs (Intel Xeon)."]}